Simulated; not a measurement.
{"material": "amorphous Ge₃₉S₃₆.₆Se₂₄.₄", "family": "chalcogenide glasses", "design": {"Ge": 39, "As": 0, "Sb": 0, "Si": 0, "Ga": 0, "chalcogens": {"S": 60, "Se": 40}}, "nominal_atomic_percent": {"Ge": 39, "S": 36.6, "Se": 24.4}, "method": "One small cell of this glass, which a learned potential quenched from the melt. r²SCAN-D3 in the DFT code relaxed the atoms without spin, in a cell whose volume the potential had set, and HSE06 was run on the result. A gap lies between a cell's highest filled and lowest empty levels at Γ. The gap without tail states leaves about four orbitals per hundred atoms out of each band. The formation energy is from the elements' crystals, with no correction. The quench is many orders of magnitude faster than any real melt's, and the glass has no hydrogen or pores, so a deposited film may be denser or lighter. This composition may crystallise or unmix when it is really melted. In tests r²SCAN-D3 lowered the potential's resting cells by 20 to 75 meV/atom, so the potential's structures are approximate.", "check_against_measurements": "None of these values has been checked against measurements.", "atoms_in_the_cell": {"Ge": 31, "S": 29, "Se": 19}, "shows_crystalline_order": false, "formation_energy_ev_per_atom": -0.221, "r2scan_gap_ev": 1.101, "r2scan_gap_without_tail_states_ev": 1.783, "hse06_gap_ev": 1.57, "hse06_gap_without_tail_states_ev": 2.303, "relaxation": {"converged": true, "steps": 11, "energy_change_ev": -2.237, "largest_force_left_ev_per_angstrom": 0.067}, "structure_from_the_learned_potential": {"cubic_cell_side_angstrom": 12.962, "positions_angstrom": {"Ge": [[7.872, 2.672, 9.409], [9.444, 12.617, 8.863], [0.736, 0.358, 9.253], [1.35, 11.538, 2.372], [9.675, 7.325, 12.477], [11.432, 5.487, 2.122], [2.334, 6.457, 6.354], [3.057, 8.5, 0.823], [10.778, 9.361, 6.825], [3.849, 12.692, 8.564], [7.784, 0.721, 2.228], [7.973, 9.303, 4.797], [1.291, 0.37, 12.229], [3.901, 9.084, 8.356], [5.146, 6.825, 12.032], [5.517, 5.515, 8.645], [5.451, 2.636, 1.994], [6.541, 8.507, 1.584], [1.643, 10.559, 5.904], [12.751, 1.937, 2.233], [0.376, 8.476, 9.166], [9.698, 2.764, 4.268], [5.429, 3.589, 11.701], [7.261, 5.759, 3.245], [0.139, 8.03, 0.146], [10.707, 1.01, 10.566], [9.396, 10.464, 1.486], [12.913, 3.97, 5.085], [7.666, 9.702, 8.237], [6.016, 3.298, 5.655], [11.789, 5.906, 7.796]], "S": [[2.5, 7.328, 8.622], [10.185, 9.106, 4.682], [1.269, 2.843, 3.656], [12.5, 6.44, 9.884], [7.38, 10.401, 2.93], [8.916, 0.662, 4.152], [3.858, 9.771, 6.288], [2.617, 12.253, 0.644], [8.299, 1.262, 7.721], [7.323, 10.792, 6.34], [11.363, 9.06, 12.287], [3.877, 6.463, 1.056], [4.049, 2.787, 0.288], [4.555, 5.065, 6.725], [12.166, 1.894, 8.963], [10.721, 3.205, 2.201], [1.74, 12.641, 7.386], [8.103, 9.119, 12.849], [6.078, 1.853, 10.477], [7.94, 11.221, 9.83], [11.301, 2.61, 5.794], [8.288, 4.369, 4.995], [0.965, 4.573, 7.042], [7.606, 2.813, 1.422], [1.931, 8.492, 11.846], [9.475, 2.956, 10.902], [12.67, 8.068, 6.817], [7.608, 4.76, 8.623], [9.754, 6.901, 1.863]], "Se": [[12.936, 5.648, 0.319], [9.408, 8.121, 8.268], [6.711, 7.353, 5.073], [3.945, 4.985, 10.429], [0.351, 2.401, 12.947], [1.109, 9.006, 2.284], [12.26, 6.075, 4.233], [4.926, 4.299, 3.617], [3.515, 10.72, 9.983], [12.178, 12.595, 2.524], [6.968, 5.225, 12.443], [12.934, 11.797, 10.95], [5.978, 8.018, 8.969], [8.663, 12.541, 0.376], [5.48, 0.42, 2.797], [4.774, 10.06, 0.852], [11.144, 11.633, 7.379], [2.645, 1.31, 10.396], [2.673, 12.048, 4.209]]}}, "structure_relaxed_by_dft": {"cubic_cell_side_angstrom": 12.962, "positions_angstrom": {"Ge": [[7.851, 2.705, 9.295], [9.523, 12.804, 9.033], [0.676, 0.487, 9.044], [1.342, 11.607, 2.267], [9.571, 7.279, 12.414], [11.451, 5.555, 2.053], [2.712, 6.213, 6.217], [2.986, 8.482, 0.869], [10.787, 9.427, 6.981], [3.952, 12.648, 8.573], [7.888, 0.745, 2.202], [7.939, 9.151, 4.97], [1.332, 0.248, 12.025], [3.993, 9.137, 8.314], [4.512, 6.682, 11.833], [5.069, 5.509, 8.81], [5.623, 2.7, 2.223], [6.419, 8.33, 1.802], [1.642, 10.779, 6.021], [12.898, 1.999, 2.054], [0.431, 8.198, 9.264], [9.896, 2.747, 4.203], [5.335, 3.518, 11.789], [7.282, 5.687, 3.284], [12.927, 8.231, 0.154], [10.76, 1.33, 10.813], [9.282, 10.271, 1.508], [0.085, 3.958, 4.933], [7.702, 9.845, 8.402], [6.209, 3.351, 6.094], [11.714, 5.878, 7.605]], "S": [[2.672, 7.26, 8.479], [10.168, 8.974, 4.874], [1.432, 2.975, 3.405], [12.503, 6.146, 9.733], [7.302, 10.201, 3.087], [9.318, 0.636, 3.951], [3.885, 10.031, 6.313], [2.627, 12.225, 0.547], [8.245, 1.217, 7.694], [7.474, 10.8, 6.409], [11.168, 9.161, 12.304], [3.569, 6.404, 1.099], [4.172, 2.686, 0.549], [4.155, 4.437, 6.95], [12.17, 2.061, 8.972], [10.892, 3.219, 2.058], [1.86, 0.022, 7.215], [7.94, 8.955, 12.94], [6.192, 1.835, 10.581], [7.966, 11.401, 9.923], [11.573, 2.46, 5.637], [8.645, 4.358, 4.966], [0.936, 4.646, 6.883], [7.716, 2.863, 1.441], [1.761, 8.74, 11.933], [9.538, 3.328, 10.518], [12.668, 8.176, 6.894], [7.222, 4.509, 8.117], [9.757, 6.877, 1.837]], "Se": [[12.932, 5.829, 0.262], [9.535, 8.329, 8.619], [6.714, 7.186, 5.286], [3.479, 4.567, 10.73], [0.533, 2.389, 12.774], [0.934, 9.116, 2.317], [12.23, 6.033, 4.198], [5.076, 4.406, 3.767], [3.4, 10.685, 9.937], [12.19, 12.693, 2.42], [6.66, 5.384, 12.208], [12.94, 11.82, 10.656], [6.097, 8.166, 8.867], [8.457, 12.386, 0.403], [5.726, 0.543, 3.173], [4.723, 9.969, 1.019], [11.135, 11.744, 7.411], [2.692, 1.248, 10.303], [2.782, 11.836, 4.036]]}}, "run_times": ["a learned potential's quench at 0.5 K/ps in LAMMPS, 4 melts to a run, 4 runs (401 to 402 atoms): 4,900 to 5,029 s each on 4 vCPUs (Intel Xeon).", "a learned potential's quench of 6 small cells in LAMMPS (79 atoms): 337 s on 4 vCPUs (AMD EPYC).", "r²SCAN-D3 relaxation, 6 runs (79 to 82 atoms): 38 to 226 s each on 16 vCPUs (AMD EPYC, Intel Xeon).", "r²SCAN-D3 single point, 6 runs (79 to 82 atoms): 7 to 21 s each on 16 vCPUs (AMD EPYC).", "HSE06 single point, 6 runs (79 to 82 atoms): 22 to 35 s each on 16 vCPUs (AMD EPYC)."]}